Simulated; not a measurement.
{"series": "Reactions at a model of a lone silanol (silica, as Si(OH)(OSiH3)3), at its H–OSi(OSiH3)3: exchange", "what_changes": "the molecule", "about": "These values are gathered from the members' own records, and the series may have further members that aren't given here. A pair of members is compared in the methods that have both. The methods disagree on it if two put it in opposite orders, each by more than any stated margin, and it's otherwise too close to tell if one is within that margin. Signs are counted likewise. A percentage is null where the mean size is within the margin. Agreement between methods doesn't show that they're right.", "quantities": [{"quantity": "the reaction's enthalpy at 298 K, in kJ/mol", "methods_and_checks": ["Single points in def2-TZVPD in PySCF, on ωB97X-D3(BJ) structures (or in a few cases ωB97X-V's) that the learned potential OrbMol-v2 proposed, with harmonic thermal terms. Each is one reaction of free molecules in the gas, which was listed by rule, and the pair may react faster in another way. Against measurements on small molecules, ωB97M-V missed three of our five marks. Its reaction enthalpies are off by 7 kJ/mol on average (8%) in 27 cases with no transition metal, which passed, and by 20 (24%) in 14 with one, which missed. Its 16 rates of abstraction are off threefold on average, which passed. Its 12 other rates are off twentyfold, and their changes between like cases by 106%, which missed. The worst are its only two of transition metals: Ti(NMe2)4 with NH3 is ten million times too slow, for no known reason, and Fe(CO)4 with H2, which changes spin, 20,000 times too fast. Its 20 activation energies are off by 7 kJ/mol (42%), which missed. In that order CCSD(T), which lacks that Ti case, is off by 6%, 16%, elevenfold, eightfold and 21%. Four more cases have no calculated rate. Nearly all the rates are of silanes and germanes, and none is of Mo, W, Ru, Rh or Ir, nor of an exchange between centres, a silylation, an addition to an oxo or a transfer of O. The second reactant is a small molecule that stands for one site of a surface, and its other groups only cap the bonds that would go on into the solid. It's free in the gas, so it lacks the solid's stiffness, crowding and neighbouring sites, and a cap that bends round and binds can set a value or a trend. Each molecule is taken as a monomer, though some dimerise, as many of Al's do. No site's model was checked against a measurement on a surface. So a small difference between two sites may be chance."], "members": [{"member": "Al(CH3)3 + Si(OH)(OSiH3)3 → Al(OSi(OSiH3)3)(CH3)2 + CH4", "note": "In the product the new group has bent back and binds the metal again (Al–H 2.10 Å, order 0.17), which lowers its enthalpy and entropy. A surface may not allow that, unless it's by a neighbouring group of the site itself. Its own record has other doubts.", "ωB97M-V": -180.0, "PW6B95-D3(BJ)": -189.5, "PBE0-D3(BJ)": -177.7, "r²SCAN-D4": -186.2}, {"member": "Al(CH3CH(CH3)O)(CH3)2 + Si(OH)(OSiH3)3 → Al(OSi(OSiH3)3)(CH3)2 + CH3CH(CH3)OH", "note": "The pair has a bound form at -151 kJ/mol in ωB97M-V, far under both the free reactants and the products. Unless only a cap holds that, the molecule may stay on the site instead, or react in another way. In the product the new group has bent back and binds the metal again (Al–H 2.10 Å, order 0.17), which lowers its enthalpy and entropy. A surface may not allow that, unless it's by a neighbouring group of the site itself.", "ωB97M-V": -33.2, "PW6B95-D3(BJ)": -40.7, "PBE0-D3(BJ)": -36.7, "r²SCAN-D4": -35.5}, {"member": "Al(CH3CH(CH3)O)(CH3)2 + Si(OH)(OSiH3)3 → Al(OSi(OSiH3)3)(CH3CH(CH3)O)(CH3) + CH4", "note": "In the product the new group has bent back and binds the metal again (Al–H 2.09 Å, order 0.19), which lowers its enthalpy and entropy. A surface may not allow that, unless it's by a neighbouring group of the site itself. Its own record has other doubts.", "ωB97M-V": -181.2, "PW6B95-D3(BJ)": -191.7, "PBE0-D3(BJ)": -177.0, "r²SCAN-D4": -185.5}, {"member": "Hf(CH3)2Cp2 + Si(OH)(OSiH3)3 → Hf(OSi(OSiH3)3)(CH3)2Cp + CpH (Cp is cyclopentadienyl, C5H5)", "note": "Its own record has doubts.", "ωB97M-V": -16.0, "PW6B95-D3(BJ)": -11.2, "PBE0-D3(BJ)": -16.1, "r²SCAN-D4": -20.9}, {"member": "Hf(CH3)2Cp2 + Si(OH)(OSiH3)3 → Hf(OSi(OSiH3)3)(CH3)Cp2 + CH4 (Cp is cyclopentadienyl, C5H5)", "note": "Its own record has doubts.", "ωB97M-V": -210.0, "PW6B95-D3(BJ)": -218.7, "PBE0-D3(BJ)": -206.9, "r²SCAN-D4": -209.9}, {"member": "HfCl4 + Si(OH)(OSiH3)3 → Hf(OSi(OSiH3)3)Cl3 + HCl", "note": "Its own record has doubts.", "ωB97M-V": -15.8, "PW6B95-D3(BJ)": -19.2, "PBE0-D3(BJ)": -10.7, "r²SCAN-D4": -8.9}, {"member": "HfCpCl3 + Si(OH)(OSiH3)3 → Hf(OSi(OSiH3)3)Cl3 + CpH (Cp is cyclopentadienyl, C5H5)", "ωB97M-V": 6.8, "PW6B95-D3(BJ)": 5.9, "PBE0-D3(BJ)": 9.0, "r²SCAN-D4": 1.2}, {"member": "HfCpCl3 + Si(OH)(OSiH3)3 → Hf(OSi(OSiH3)3)CpCl2 + HCl (Cp is cyclopentadienyl, C5H5)", "note": "Its own record has doubts.", "ωB97M-V": -11.8, "PW6B95-D3(BJ)": -12.5, "PBE0-D3(BJ)": -7.0, "r²SCAN-D4": -6.0}, {"member": "HfI4 + Si(OH)(OSiH3)3 → Hf(OSi(OSiH3)3)I3 + HI", "note": "Its own record has doubts.", "ωB97M-V": -42.5, "PW6B95-D3(BJ)": -39.5, "PBE0-D3(BJ)": -30.8, "r²SCAN-D4": -31.3}, {"member": "MoCl5 + Si(OH)(OSiH3)3 → Mo(OSi(OSiH3)3)Cl4 + HCl", "ωB97M-V": -56.1, "PW6B95-D3(BJ)": -51.0, "PBE0-D3(BJ)": -44.7, "r²SCAN-D4": -38.7}, {"member": "MoH2Cp2 + Si(OH)(OSiH3)3 → MoH(OSi(OSiH3)3)Cp2 + H2 (Cp is cyclopentadienyl, C5H5)", "ωB97M-V": -17.4, "PW6B95-D3(BJ)": -25.5, "PBE0-D3(BJ)": -9.8, "r²SCAN-D4": -23.4}, {"member": "MoO2Br2 + Si(OH)(OSiH3)3 → MoO2(OSi(OSiH3)3)Br + HBr", "ωB97M-V": 0.8, "PW6B95-D3(BJ)": 0.0, "PBE0-D3(BJ)": 6.6, "r²SCAN-D4": 5.3}, {"member": "MoOCl4 + Si(OH)(OSiH3)3 → MoO(OSi(OSiH3)3)Cl3 + HCl", "note": "In the product the new group has bent back and binds the metal again (Mo–O 2.53 Å, order 0.15), which lowers its enthalpy and entropy. A surface may not allow that, unless it's by a neighbouring group of the site itself.", "ωB97M-V": -43.8, "PW6B95-D3(BJ)": -43.5, "PBE0-D3(BJ)": -32.3, "r²SCAN-D4": -28.6}, {"member": "MoOF4 + Si(OH)(OSiH3)3 → MoO(OSi(OSiH3)3)F3 + HF", "note": "In the product the new group has bent back and binds the metal again (Mo–H 2.51 Å, order 0.13), which lowers its enthalpy and entropy. A surface may not allow that, unless it's by a neighbouring group of the site itself.", "ωB97M-V": -10.0, "PW6B95-D3(BJ)": -20.9, "PBE0-D3(BJ)": -12.5, "r²SCAN-D4": -5.3}, {"member": "Ru(C2H5)Cp(CO)2 + Si(OH)(OSiH3)3 → Ru(OSi(OSiH3)3)Cp(CO)2 + C2H6 (Cp is cyclopentadienyl, C5H5)", "note": "Its own record has doubts.", "ωB97M-V": -32.1, "PW6B95-D3(BJ)": -33.4, "PBE0-D3(BJ)": -19.0, "r²SCAN-D4": -20.0}, {"member": "Si(CH3)2(N(CH3)2)2 + Si(OH)(OSiH3)3 → Si(CH3)2(N(CH3)2)(OSi(OSiH3)3) + HN(CH3)2", "note": "Its own record has doubts.", "ωB97M-V": -83.3, "PW6B95-D3(BJ)": -89.8, "PBE0-D3(BJ)": -80.0, "r²SCAN-D4": -82.8}, {"member": "Si(CH3)3(N(CH3)2) + Si(OH)(OSiH3)3 → Si(CH3)3(OSi(OSiH3)3) + HN(CH3)2", "ωB97M-V": -75.6, "PW6B95-D3(BJ)": -80.3, "PBE0-D3(BJ)": -75.4, "r²SCAN-D4": -78.0}, {"member": "Si(CH3)3(NHSi(CH3)3) + Si(OH)(OSiH3)3 → Si(CH3)3(OSi(OSiH3)3) + Si(CH3)3(NH2)", "ωB97M-V": -60.7, "PW6B95-D3(BJ)": -62.3, "PBE0-D3(BJ)": -58.9, "r²SCAN-D4": -62.9}, {"member": "Si(CH3)3(OCH3) + Si(OH)(OSiH3)3 → Si(CH3)3(OSi(OSiH3)3) + CH3OH", "ωB97M-V": -25.6, "PW6B95-D3(BJ)": -29.1, "PBE0-D3(BJ)": -28.2, "r²SCAN-D4": -25.1}, {"member": "Si(OCH3)3(CH2CH2CH3) + Si(OH)(OSiH3)3 → Si(OCH3)2(CH2CH2CH3)(OSi(OSiH3)3) + CH3OH", "ωB97M-V": -39.8, "PW6B95-D3(BJ)": -45.4, "PBE0-D3(BJ)": -39.6, "r²SCAN-D4": -36.2}, {"member": "SiCl(CH3)3 + Si(OH)(OSiH3)3 → Si(CH3)3(OSi(OSiH3)3) + HCl", "ωB97M-V": -20.6, "PW6B95-D3(BJ)": -21.3, "PBE0-D3(BJ)": -16.3, "r²SCAN-D4": -19.0}, {"member": "SiCl3(CH2CH2CH3) + Si(OH)(OSiH3)3 → Si(OSiH3)3(OSiCl2(CH2CH2CH3)) + HCl", "note": "Its own record has doubts.", "ωB97M-V": -45.2, "PW6B95-D3(BJ)": -49.7, "PBE0-D3(BJ)": -39.9, "r²SCAN-D4": -40.9}, {"member": "WCl5 + Si(OH)(OSiH3)3 → W(OSi(OSiH3)3)Cl4 + HCl", "note": "Its own record has doubts.", "ωB97M-V": -58.5, "PW6B95-D3(BJ)": -55.5, "PBE0-D3(BJ)": -48.0, "r²SCAN-D4": -43.5}, {"member": "WF6 + Si(OH)(OSiH3)3 → W(OSi(OSiH3)3)F5 + HF", "ωB97M-V": -13.3, "PW6B95-D3(BJ)": -23.6, "PBE0-D3(BJ)": -17.1, "r²SCAN-D4": -7.0}], "agreement": {"margin": 4.0, "all methods": {"on_each_member's_sign": {"agree": 22, "disagree": 0, "too_close_to_tell": 2}, "on_each_pair's_order": {"agree": 229, "disagree": 10, "too_close_to_tell": 37}}, "PW6B95-D3(BJ) against ωB97M-V": {"on_each_member's_sign": {"agree": 23, "disagree": 0, "too_close_to_tell": 1}, "on_each_pair's_order": {"agree": 246, "disagree": 1, "too_close_to_tell": 29}, "mean_difference": -3.48, "mean_absolute_difference_as_percent_of_the_mean_size": 9.1, "mean_absolute_difference_in_changes_between_members_as_percent_of_their_mean_size": 9.9}, "PBE0-D3(BJ) against ωB97M-V": {"on_each_member's_sign": {"agree": 23, "disagree": 0, "too_close_to_tell": 1}, "on_each_pair's_order": {"agree": 238, "disagree": 4, "too_close_to_tell": 34}, "mean_difference": 4.0, "mean_absolute_difference_as_percent_of_the_mean_size": 9.4, "mean_absolute_difference_in_changes_between_members_as_percent_of_their_mean_size": 10.1}, "r²SCAN-D4 against ωB97M-V": {"on_each_member's_sign": {"agree": 22, "disagree": 0, "too_close_to_tell": 2}, "on_each_pair's_order": {"agree": 241, "disagree": 4, "too_close_to_tell": 31}, "mean_difference": 3.16, "mean_absolute_difference_as_percent_of_the_mean_size": 11.2, "mean_absolute_difference_in_changes_between_members_as_percent_of_their_mean_size": 14.2}}}, {"quantity": "the enthalpy of the fastest path's highest saddle over the free reactants at 298 K, in kJ/mol", "methods_and_checks": ["Single points in def2-TZVPD in PySCF, on ωB97X-D3(BJ) structures (or in a few cases ωB97X-V's) that the learned potential OrbMol-v2 proposed, with harmonic thermal terms. Each is one reaction of free molecules in the gas, which was listed by rule, and the pair may react faster in another way. Against measurements on small molecules, ωB97M-V missed three of our five marks. Its reaction enthalpies are off by 7 kJ/mol on average (8%) in 27 cases with no transition metal, which passed, and by 20 (24%) in 14 with one, which missed. Its 16 rates of abstraction are off threefold on average, which passed. Its 12 other rates are off twentyfold, and their changes between like cases by 106%, which missed. The worst are its only two of transition metals: Ti(NMe2)4 with NH3 is ten million times too slow, for no known reason, and Fe(CO)4 with H2, which changes spin, 20,000 times too fast. Its 20 activation energies are off by 7 kJ/mol (42%), which missed. In that order CCSD(T), which lacks that Ti case, is off by 6%, 16%, elevenfold, eightfold and 21%. Four more cases have no calculated rate. Nearly all the rates are of silanes and germanes, and none is of Mo, W, Ru, Rh or Ir, nor of an exchange between centres, a silylation, an addition to an oxo or a transfer of O. The second reactant is a small molecule that stands for one site of a surface, and its other groups only cap the bonds that would go on into the solid. It's free in the gas, so it lacks the solid's stiffness, crowding and neighbouring sites, and a cap that bends round and binds can set a value or a trend. Each molecule is taken as a monomer, though some dimerise, as many of Al's do. No site's model was checked against a measurement on a surface. So a small difference between two sites may be chance."], "members": [{"member": "Al(CH3)3 + Si(OH)(OSiH3)3 → Al(OSi(OSiH3)3)(CH3)2 + CH4", "note": "Its own record has doubts.", "ωB97M-V": -30.4, "PW6B95-D3(BJ)": -36.1, "PBE0-D3(BJ)": -39.7, "r²SCAN-D4": -45.2}, {"member": "Al(CH3CH(CH3)O)(CH3)2 + Si(OH)(OSiH3)3 → Al(OSi(OSiH3)3)(CH3)2 + CH3CH(CH3)OH", "note": "Its path has no saddle, so no barrier was found beyond the reaction's own enthalpy."}, {"member": "Al(CH3CH(CH3)O)(CH3)2 + Si(OH)(OSiH3)3 → Al(OSi(OSiH3)3)(CH3CH(CH3)O)(CH3) + CH4", "note": "Its own record has doubts.", "ωB97M-V": -42.2, "PW6B95-D3(BJ)": -47.9, "PBE0-D3(BJ)": -48.1, "r²SCAN-D4": -54.5}, {"member": "Hf(CH3)2Cp2 + Si(OH)(OSiH3)3 → Hf(OSi(OSiH3)3)(CH3)2Cp + CpH (Cp is cyclopentadienyl, C5H5)", "note": "Its own record has doubts.", "ωB97M-V": 53.3, "PW6B95-D3(BJ)": 54.8, "PBE0-D3(BJ)": 45.5, "r²SCAN-D4": 38.8}, {"member": "Hf(CH3)2Cp2 + Si(OH)(OSiH3)3 → Hf(OSi(OSiH3)3)(CH3)Cp2 + CH4 (Cp is cyclopentadienyl, C5H5)", "note": "Its own record has doubts.", "ωB97M-V": 0.9, "PW6B95-D3(BJ)": -8.8, "PBE0-D3(BJ)": -3.3, "r²SCAN-D4": -2.6}, {"member": "HfCl4 + Si(OH)(OSiH3)3 → Hf(OSi(OSiH3)3)Cl3 + HCl", "note": "The highest saddle is also held by another of the model's groups (Hf–O 2.32 Å, order 0.30). Unless that is a neighbouring group of the site itself, a surface may not offer it, so the saddle may lie too low. Its own record has other doubts.", "ωB97M-V": -29.1, "PW6B95-D3(BJ)": -30.8, "PBE0-D3(BJ)": -26.2, "r²SCAN-D4": -26.0}, {"member": "HfCpCl3 + Si(OH)(OSiH3)3 → Hf(OSi(OSiH3)3)Cl3 + CpH (Cp is cyclopentadienyl, C5H5)", "note": "The highest saddle is also held by another of the model's groups (Hf–H 2.35 Å, order 0.18). Unless that is a neighbouring group of the site itself, a surface may not offer it, so the saddle may lie too low.", "ωB97M-V": 46.7, "PW6B95-D3(BJ)": 41.0, "PBE0-D3(BJ)": 39.4, "r²SCAN-D4": 32.1}, {"member": "HfCpCl3 + Si(OH)(OSiH3)3 → Hf(OSi(OSiH3)3)CpCl2 + HCl (Cp is cyclopentadienyl, C5H5)", "note": "Its own record has doubts.", "ωB97M-V": -12.6, "PW6B95-D3(BJ)": -16.1, "PBE0-D3(BJ)": -11.8, "r²SCAN-D4": -11.7}, {"member": "HfI4 + Si(OH)(OSiH3)3 → Hf(OSi(OSiH3)3)I3 + HI", "note": "The highest saddle is also held by another of the model's groups (Hf–O 2.32 Å, order 0.31). Unless that is a neighbouring group of the site itself, a surface may not offer it, so the saddle may lie too low. Its own record has other doubts.", "ωB97M-V": -23.6, "PW6B95-D3(BJ)": -30.9, "PBE0-D3(BJ)": -20.7, "r²SCAN-D4": -12.2}, {"member": "MoCl5 + Si(OH)(OSiH3)3 → Mo(OSi(OSiH3)3)Cl4 + HCl", "ωB97M-V": -5.2, "PW6B95-D3(BJ)": -10.1, "PBE0-D3(BJ)": -9.6, "r²SCAN-D4": -10.7}, {"member": "MoH2Cp2 + Si(OH)(OSiH3)3 → MoH(OSi(OSiH3)3)Cp2 + H2 (Cp is cyclopentadienyl, C5H5)", "ωB97M-V": 145.5, "PW6B95-D3(BJ)": 136.6, "PBE0-D3(BJ)": 149.4, "r²SCAN-D4": 138.6}, {"member": "MoO2Br2 + Si(OH)(OSiH3)3 → MoO2(OSi(OSiH3)3)Br + HBr", "ωB97M-V": 29.1, "PW6B95-D3(BJ)": 24.2, "PBE0-D3(BJ)": 24.4, "r²SCAN-D4": 22.7}, {"member": "MoOCl4 + Si(OH)(OSiH3)3 → MoO(OSi(OSiH3)3)Cl3 + HCl", "ωB97M-V": 1.2, "PW6B95-D3(BJ)": -2.2, "PBE0-D3(BJ)": -0.9, "r²SCAN-D4": -2.0}, {"member": "MoOF4 + Si(OH)(OSiH3)3 → MoO(OSi(OSiH3)3)F3 + HF", "ωB97M-V": 6.7, "PW6B95-D3(BJ)": 3.6, "PBE0-D3(BJ)": 4.6, "r²SCAN-D4": 1.0}, {"member": "Si(CH3)2(N(CH3)2)2 + Si(OH)(OSiH3)3 → Si(CH3)2(N(CH3)2)(OSi(OSiH3)3) + HN(CH3)2", "note": "Its own record has doubts.", "ωB97M-V": 14.8, "PW6B95-D3(BJ)": 14.1, "PBE0-D3(BJ)": 18.9, "r²SCAN-D4": 17.3}, {"member": "Si(CH3)3(N(CH3)2) + Si(OH)(OSiH3)3 → Si(CH3)3(OSi(OSiH3)3) + HN(CH3)2", "ωB97M-V": 15.7, "PW6B95-D3(BJ)": 16.2, "PBE0-D3(BJ)": 17.5, "r²SCAN-D4": 16.1}, {"member": "Si(CH3)3(NHSi(CH3)3) + Si(OH)(OSiH3)3 → Si(CH3)3(OSi(OSiH3)3) + Si(CH3)3(NH2)", "ωB97M-V": 49.1, "PW6B95-D3(BJ)": 47.6, "PBE0-D3(BJ)": 46.4, "r²SCAN-D4": 48.8}, {"member": "Si(CH3)3(OCH3) + Si(OH)(OSiH3)3 → Si(CH3)3(OSi(OSiH3)3) + CH3OH", "ωB97M-V": 86.0, "PW6B95-D3(BJ)": 85.7, "PBE0-D3(BJ)": 84.9, "r²SCAN-D4": 84.9}, {"member": "Si(OCH3)3(CH2CH2CH3) + Si(OH)(OSiH3)3 → Si(OCH3)2(CH2CH2CH3)(OSi(OSiH3)3) + CH3OH", "ωB97M-V": 48.9, "PW6B95-D3(BJ)": 45.7, "PBE0-D3(BJ)": 48.5, "r²SCAN-D4": 46.7}, {"member": "SiCl(CH3)3 + Si(OH)(OSiH3)3 → Si(CH3)3(OSi(OSiH3)3) + HCl", "ωB97M-V": 95.9, "PW6B95-D3(BJ)": 93.0, "PBE0-D3(BJ)": 95.3, "r²SCAN-D4": 97.3}, {"member": "SiCl3(CH2CH2CH3) + Si(OH)(OSiH3)3 → Si(OSiH3)3(OSiCl2(CH2CH2CH3)) + HCl", "note": "Its own record has doubts.", "ωB97M-V": 46.3, "PW6B95-D3(BJ)": 41.2, "PBE0-D3(BJ)": 44.1, "r²SCAN-D4": 47.1}, {"member": "WCl5 + Si(OH)(OSiH3)3 → W(OSi(OSiH3)3)Cl4 + HCl", "note": "Its own record has doubts.", "ωB97M-V": -20.1, "PW6B95-D3(BJ)": -23.5, "PBE0-D3(BJ)": -22.3, "r²SCAN-D4": -21.2}, {"member": "WF6 + Si(OH)(OSiH3)3 → W(OSi(OSiH3)3)F5 + HF", "ωB97M-V": 48.1, "PW6B95-D3(BJ)": 43.1, "PBE0-D3(BJ)": 49.8, "r²SCAN-D4": 41.7}], "agreement": {"margin": 4.0, "all methods": {"on_each_member's_sign": {"agree": 19, "disagree": 0, "too_close_to_tell": 3}, "on_each_pair's_order": {"agree": 205, "disagree": 6, "too_close_to_tell": 20}}, "PW6B95-D3(BJ) against ωB97M-V": {"on_each_member's_sign": {"agree": 19, "disagree": 0, "too_close_to_tell": 3}, "on_each_pair's_order": {"agree": 215, "disagree": 0, "too_close_to_tell": 16}, "mean_difference": -3.85, "mean_absolute_difference_as_percent_of_the_mean_size": 10.4, "mean_absolute_difference_in_changes_between_members_as_percent_of_their_mean_size": 6.2}, "PBE0-D3(BJ) against ωB97M-V": {"on_each_member's_sign": {"agree": 20, "disagree": 0, "too_close_to_tell": 2}, "on_each_pair's_order": {"agree": 211, "disagree": 1, "too_close_to_tell": 19}, "mean_difference": -1.77, "mean_absolute_difference_as_percent_of_the_mean_size": 8.8, "mean_absolute_difference_in_changes_between_members_as_percent_of_their_mean_size": 8.5}, "r²SCAN-D4 against ωB97M-V": {"on_each_member's_sign": {"agree": 19, "disagree": 0, "too_close_to_tell": 3}, "on_each_pair's_order": {"agree": 208, "disagree": 3, "too_close_to_tell": 20}, "mean_difference": -3.55, "mean_absolute_difference_as_percent_of_the_mean_size": 14.0, "mean_absolute_difference_in_changes_between_members_as_percent_of_their_mean_size": 13.9}}}]}